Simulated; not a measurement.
{"series": "Reactions of NbCp(CO)4 in the gas: exchange at Nb–Cp", "what_changes": "the other molecule", "about": "These values are gathered from the members' own records, and the series may have further members that aren't given here. A pair of members is compared in the methods that have both. The methods disagree on it if two put it in opposite orders, each by more than any stated margin, and it's otherwise too close to tell if one is within that margin. Signs are counted likewise. A percentage is null where the mean size is within the margin. Agreement between methods doesn't show that they're right.", "quantities": [{"quantity": "the reaction's enthalpy at 298 K, in kJ/mol", "methods_and_checks": ["Single points in def2-TZVPD in PySCF, on ωB97X-D3(BJ) structures (or in a few cases ωB97X-V's) that the learned potential OrbMol-v2 proposed, with harmonic thermal terms. Each is one reaction of free molecules in the gas, which was listed by rule, and the pair may react faster in another way. Against measurements on small molecules, ωB97M-V missed three of our five marks. Its reaction enthalpies are off by 7 kJ/mol on average (8%) in 27 cases with no transition metal, which passed, and by 20 (24%) in 14 with one, which missed. Its 16 rates of abstraction are off threefold on average, which passed. Its 12 other rates are off twentyfold, and their changes between like cases by 106%, which missed. The worst are its only two of transition metals: Ti(NMe2)4 with NH3 is ten million times too slow, for no known reason, and Fe(CO)4 with H2, which changes spin, 20,000 times too fast. Its 20 activation energies are off by 7 kJ/mol (42%), which missed. In that order CCSD(T), which lacks that Ti case, is off by 6%, 16%, elevenfold, eightfold and 21%. Four more cases have no calculated rate. Nearly all the rates are of silanes and germanes, and none is of Mo, W, Ru, Rh or Ir, nor of an exchange between centres, a silylation, an addition to an oxo or a transfer of O."], "members": [{"member": "NbCp(CO)4 + Al(CH3)3 → Nb(CH3)(CO)4 + Al(CH3)2Cp (Cp is cyclopentadienyl, C5H5)", "note": "Its own record has doubts.", "ωB97M-V": 247.1, "PW6B95-D3(BJ)": 241.6, "PBE0-D3(BJ)": 240.4, "r²SCAN-D4": 231.5}, {"member": "NbCp(CO)4 + AlCl3 → NbCl(CO)4 + AlCpCl2 (Cp is cyclopentadienyl, C5H5)", "note": "Its own record has doubts.", "ωB97M-V": 158.7, "PW6B95-D3(BJ)": 150.6, "PBE0-D3(BJ)": 147.0, "r²SCAN-D4": 142.1}, {"member": "NbCp(CO)4 + AlH3 → NbH(CO)4 + AlH2Cp (Cp is cyclopentadienyl, C5H5)", "ωB97M-V": 234.3, "PW6B95-D3(BJ)": 221.6, "PBE0-D3(BJ)": 219.2, "r²SCAN-D4": 213.9}, {"member": "NbCp(CO)4 + CH3OH → Nb(CH3O)(CO)4 + CpH (Cp is cyclopentadienyl, C5H5)", "ωB97M-V": 137.3, "PW6B95-D3(BJ)": 136.3, "PBE0-D3(BJ)": 130.7, "r²SCAN-D4": 111.6}, {"member": "NbCp(CO)4 + HCOOH → Nb(HCOO)(CO)4 + CpH (Cp is cyclopentadienyl, C5H5)", "ωB97M-V": 93.5, "PW6B95-D3(BJ)": 100.6, "PBE0-D3(BJ)": 96.9, "r²SCAN-D4": 80.3}, {"member": "NbCp(CO)4 + HCl → NbCl(CO)4 + CpH (Cp is cyclopentadienyl, C5H5)", "note": "Its own record has doubts.", "ωB97M-V": 107.6, "PW6B95-D3(BJ)": 109.9, "PBE0-D3(BJ)": 102.1, "r²SCAN-D4": 91.1}, {"member": "NbCp(CO)4 + HI → NbI(CO)4 + CpH (Cp is cyclopentadienyl, C5H5)", "ωB97M-V": 104.6, "PW6B95-D3(BJ)": 104.7, "PBE0-D3(BJ)": 96.2, "r²SCAN-D4": 90.2}, {"member": "NbCp(CO)4 + N2H4 → Nb(NH2NH)(CO)4 + CpH (Cp is cyclopentadienyl, C5H5)", "ωB97M-V": 143.3, "PW6B95-D3(BJ)": 144.2, "PBE0-D3(BJ)": 137.3, "r²SCAN-D4": 121.5}, {"member": "NbCp(CO)4 + SiH4 → Nb(SiH3)(CO)4 + CpH (Cp is cyclopentadienyl, C5H5)", "note": "Its own record has doubts.", "ωB97M-V": 263.6, "PW6B95-D3(BJ)": 253.6, "PBE0-D3(BJ)": 246.4, "r²SCAN-D4": 250.1}], "agreement": {"margin": 4.0, "all methods": {"on_each_member's_sign": {"agree": 9, "disagree": 0}, "on_each_pair's_order": {"agree": 34, "disagree": 0, "too_close_to_tell": 2}}, "PW6B95-D3(BJ) against ωB97M-V": {"on_each_member's_sign": {"agree": 9, "disagree": 0}, "on_each_pair's_order": {"agree": 35, "disagree": 0, "too_close_to_tell": 1}, "mean_difference": -2.99, "mean_absolute_difference_as_percent_of_the_mean_size": 3.2, "mean_absolute_difference_in_changes_between_members_as_percent_of_their_mean_size": 10.1}, "PBE0-D3(BJ) against ωB97M-V": {"on_each_member's_sign": {"agree": 9, "disagree": 0}, "on_each_pair's_order": {"agree": 34, "disagree": 0, "too_close_to_tell": 2}, "mean_difference": -8.2, "mean_absolute_difference_as_percent_of_the_mean_size": 5.4, "mean_absolute_difference_in_changes_between_members_as_percent_of_their_mean_size": 9.0}, "r²SCAN-D4 against ωB97M-V": {"on_each_member's_sign": {"agree": 9, "disagree": 0}, "on_each_pair's_order": {"agree": 35, "disagree": 0, "too_close_to_tell": 1}, "mean_difference": -17.5, "mean_absolute_difference_as_percent_of_the_mean_size": 10.6, "mean_absolute_difference_in_changes_between_members_as_percent_of_their_mean_size": 6.4}}}, {"quantity": "the enthalpy of the fastest path's highest saddle over the free reactants at 298 K, in kJ/mol", "methods_and_checks": ["Single points in def2-TZVPD in PySCF, on ωB97X-D3(BJ) structures (or in a few cases ωB97X-V's) that the learned potential OrbMol-v2 proposed, with harmonic thermal terms. Each is one reaction of free molecules in the gas, which was listed by rule, and the pair may react faster in another way. Against measurements on small molecules, ωB97M-V missed three of our five marks. Its reaction enthalpies are off by 7 kJ/mol on average (8%) in 27 cases with no transition metal, which passed, and by 20 (24%) in 14 with one, which missed. Its 16 rates of abstraction are off threefold on average, which passed. Its 12 other rates are off twentyfold, and their changes between like cases by 106%, which missed. The worst are its only two of transition metals: Ti(NMe2)4 with NH3 is ten million times too slow, for no known reason, and Fe(CO)4 with H2, which changes spin, 20,000 times too fast. Its 20 activation energies are off by 7 kJ/mol (42%), which missed. In that order CCSD(T), which lacks that Ti case, is off by 6%, 16%, elevenfold, eightfold and 21%. Four more cases have no calculated rate. Nearly all the rates are of silanes and germanes, and none is of Mo, W, Ru, Rh or Ir, nor of an exchange between centres, a silylation, an addition to an oxo or a transfer of O."], "members": [{"member": "NbCp(CO)4 + Al(CH3)3 → Nb(CH3)(CO)4 + Al(CH3)2Cp (Cp is cyclopentadienyl, C5H5)", "note": "Its own record has doubts.", "ωB97M-V": 161.5, "PW6B95-D3(BJ)": 146.6, "PBE0-D3(BJ)": 147.2, "r²SCAN-D4": 145.6}, {"member": "NbCp(CO)4 + AlCl3 → NbCl(CO)4 + AlCpCl2 (Cp is cyclopentadienyl, C5H5)", "note": "Its own record has doubts.", "ωB97M-V": 50.8, "PW6B95-D3(BJ)": 44.6, "PBE0-D3(BJ)": 43.8, "r²SCAN-D4": 45.9}, {"member": "NbCp(CO)4 + AlH3 → NbH(CO)4 + AlH2Cp (Cp is cyclopentadienyl, C5H5)", "ωB97M-V": 61.1, "PW6B95-D3(BJ)": 47.8, "PBE0-D3(BJ)": 49.9, "r²SCAN-D4": 50.9}, {"member": "NbCp(CO)4 + CH3OH → Nb(CH3O)(CO)4 + CpH (Cp is cyclopentadienyl, C5H5)", "ωB97M-V": 128.2, "PW6B95-D3(BJ)": 126.9, "PBE0-D3(BJ)": 111.3, "r²SCAN-D4": 90.4}, {"member": "NbCp(CO)4 + HCOOH → Nb(HCOO)(CO)4 + CpH (Cp is cyclopentadienyl, C5H5)", "ωB97M-V": 155.0, "PW6B95-D3(BJ)": 150.0, "PBE0-D3(BJ)": 139.7, "r²SCAN-D4": 119.7}, {"member": "NbCp(CO)4 + HCl → NbCl(CO)4 + CpH (Cp is cyclopentadienyl, C5H5)", "note": "Its own record has doubts.", "ωB97M-V": 145.5, "PW6B95-D3(BJ)": 141.6, "PBE0-D3(BJ)": 136.4, "r²SCAN-D4": 128.4}, {"member": "NbCp(CO)4 + HI → NbI(CO)4 + CpH (Cp is cyclopentadienyl, C5H5)", "ωB97M-V": 119.0, "PW6B95-D3(BJ)": 115.4, "PBE0-D3(BJ)": 107.9, "r²SCAN-D4": 106.5}, {"member": "NbCp(CO)4 + N2H4 → Nb(NH2NH)(CO)4 + CpH (Cp is cyclopentadienyl, C5H5)", "ωB97M-V": 140.2, "PW6B95-D3(BJ)": 134.0, "PBE0-D3(BJ)": 114.7, "r²SCAN-D4": 95.7}], "agreement": {"margin": 4.0, "all methods": {"on_each_member's_sign": {"agree": 8, "disagree": 0}, "on_each_pair's_order": {"agree": 22, "disagree": 3, "too_close_to_tell": 3}}, "PW6B95-D3(BJ) against ωB97M-V": {"on_each_member's_sign": {"agree": 8, "disagree": 0}, "on_each_pair's_order": {"agree": 26, "disagree": 0, "too_close_to_tell": 2}, "mean_difference": -6.8, "mean_absolute_difference_as_percent_of_the_mean_size": 5.7, "mean_absolute_difference_in_changes_between_members_as_percent_of_their_mean_size": 11.4}, "PBE0-D3(BJ) against ωB97M-V": {"on_each_member's_sign": {"agree": 8, "disagree": 0}, "on_each_pair's_order": {"agree": 25, "disagree": 0, "too_close_to_tell": 3}, "mean_difference": -13.8, "mean_absolute_difference_as_percent_of_the_mean_size": 11.5, "mean_absolute_difference_in_changes_between_members_as_percent_of_their_mean_size": 13.8}, "r²SCAN-D4 against ωB97M-V": {"on_each_member's_sign": {"agree": 8, "disagree": 0}, "on_each_pair's_order": {"agree": 25, "disagree": 3}, "mean_difference": -22.3, "mean_absolute_difference_as_percent_of_the_mean_size": 18.5, "mean_absolute_difference_in_changes_between_members_as_percent_of_their_mean_size": 36.3}}}]}